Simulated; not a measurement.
{"formula": "La3CuO2Se3", "space_group": "Pnma", "property": "effective masses", "method": {"name": "r²SCAN without spin–orbit coupling or phonons, as the bare bands' conductivity masses, averaged over each edge's carriers at 300 K", "program": "The DFT code and BoltzTraP2 26.3.1", "known_error": "In our tests against HSE06 with spin–orbit coupling, r²SCAN's mean masses were 8% off for the electrons of 12 semiconductors and 13% off for the holes of nine, which were mostly too light."}, "notes": ["A carrier's mass is the harmonic mean over directions.", "The distance to the next band is the least at one k-point, among the states within 0.1 eV of the edge.", "The remaining notes are on the crystal's structure and ground state.", "r²SCAN puts Cu's and Ag's filled d levels too high, so such a compound's gap is typically 0.6 to 1.1 eV too narrow, and can close."], "structure": {"cell": {"a": 14.538, "b": 4.044, "c": 12.858}, "sites": [["La", "4c", 0.0755, 0.25, 0.0944], ["La", "4c", 0.2962, 0.25, 0.3928], ["La", "4c", 0.3599, 0.25, 0.094], ["Cu", "4c", 0.4123, 0.25, 0.8255], ["O", "4c", 0.2239, 0.25, 0.9914], ["O", "4c", 0.4282, 0.25, 0.4942], ["Se", "4c", 0.0564, 0.25, 0.7671], ["Se", "4c", 0.0872, 0.25, 0.431], ["Se", "4c", 0.2806, 0.25, 0.707]], "relaxed_in": "r²SCAN", "starting_structure": "a guess, made by putting other elements into another crystal's structure, and relaxing or resizing it with learned potentials"}, "values": {"electron_mass_mₑ": 1.3, "electron_masses_by_direction_mₑ": {"along b": 0.5, "along a": 5.8, "along c": 7.7}, "electron_density_of_states_mass_mₑ": 2.2, "effective_density_of_conduction_states_at_300_K_per_cm3": 8.4e+19, "conduction_bottom_at": "Γ", "distance_to_the_next_conduction_band_eV": 0.0, "hole_mass_mₑ": 0.61, "hole_masses_by_direction_mₑ": {"along a": 0.26, "along c": 1.8, "along b": 2.2}, "hole_density_of_states_mass_mₑ": 0.93, "effective_density_of_valence_states_at_300_K_per_cm3": 2.3e+19, "valence_top_at": "Γ", "distance_to_the_next_valence_band_eV": 0.07}, "ground_state": {"method": "r²SCAN", "program": "dft", "energy_above_hull_meV_per_atom": 0, "magnetic_order": "none"}, "run_times": {"this_property": ["r²SCAN single point with band energies, 6 runs (36 atoms, 12 k-points): from 28 s (bands at 24 k-points) to 3.9 min (bands at 320 k-points) on 16 vCPUs, summing to 14 min.", "BoltzTraP2, band interpolation and Boltzmann transport (36 atoms, 9 bands, 542 irreducible k-points): 9 s on 4 vCPUs (Intel Xeon).", "Together these used 3.8 vCPU-hours."]}}